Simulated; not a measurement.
{"formula": "SnTa3Se6", "space_group": "P6_3/mcm", "property": "plasma frequency and Fermi velocity", "method": {"name": "r²SCAN", "program": "The DFT code and BoltzTraP2 26.3.1", "known_error": "In our tests on 28 metals, its plasma frequencies missed the measured ones by 13% in the median and were mostly too high, most of all in the magnets Fe and FeSn, at 1.7 and 2.6 times the measured."}, "notes": ["BoltzTraP2 interpolated the bands from 260 irreducible k-points. The sums over the Fermi surface are at 300 K, without spin–orbit coupling. The plasma frequency is Drude's, unscreened. All electrons are taken to have one mean free path λ, which isn't calculated. Correlations that make electrons heavier are left out."], "structure": {"cell": {"a": 6.034, "c": 15.178}, "sites": [["Sn", "2b", 0, 0, 0], ["Ta", "2a", 0, 0, 0.25], ["Ta", "4c", "1/3", "2/3", 0.25], ["Se", "12k", 0.3368, 0, 0.1412]], "relaxed_in": "r²SCAN", "starting_structure": "a guess, made by putting other elements into another crystal's structure, and relaxing or resizing it with learned potentials"}, "values": {"plasma_frequency_eV": 2.16, "rms_fermi_velocity_1e5_m_per_s": 3.77, "resistivity_times_mean_free_path_1e-16_ohm_m2": 40.1, "lowest_plasma_frequency_eV": 0.72, "highest_plasma_frequency_eV": 2.6, "resistivity_times_mean_free_path_along_best_axis_1e-16_ohm_m2": 27.8, "resistivity_times_mean_free_path_along_worst_axis_1e-16_ohm_m2": 335}, "ground_state": {"method": "r²SCAN", "program": "dft", "energy_above_hull_meV_per_atom": 7, "magnetic_order": "none"}, "notes_on_the_results": {"notes": ["The plasma frequency is 2.60 eV in the ab plane and 0.72 along c, with a root mean square of 2.16. On their own k-mesh, these sums have 0.30 states per eV and atom at the Fermi level.", "The resistivity times λ is 27.8 × 10⁻¹⁶ Ω m² in the ab plane and 335 along c, with a harmonic mean of 40.1."]}, "run_times": {"this_property": ["r²SCAN single point with band energies, 7 runs (20 atoms, 147 k-points): from 14 s (bands at 20 k-points) to 1.9 min (bands at 320 k-points) on 16 vCPUs, summing to 6.7 min.", "BoltzTraP2, band interpolation and Boltzmann transport, 4 runs (20 atoms, 7 bands): from 2 s (108 irreducible k-points) to 4 s (260 irreducible k-points) on 4 vCPUs (Intel Xeon), summing to 12 s.", "Together these used 1.8 vCPU-hours."]}}